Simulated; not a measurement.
{"formula": "La4Ni3Al16", "space_group": "P4/mmm", "property": "orbital make-up of the electronic states", "method": {"name": "r²SCAN, with Löwdin's projections of the states", "program": "our DFT code", "known_error": "In our tests on 61 crystals, our DFT code and VASP agreed within 0.05 eV on a centre and 1 point on a share nine times in ten, but another choice of orbitals often changes a share by 10 to 60% of itself, and typically moves a centre by 0.1 eV, or by 0.3 for an early metal's d and 0.7 for a metal's p."}, "notes": ["Our DFT code projects the states on free atoms' orbitals, made orthogonal by Löwdin's method, and our own script averages over energy, so counts and shares are approximate.", "A shell's centre is the mean energy of the middle 80% of its filled states, over all its element's atoms, and its marks are the means around their 10% and 90% points. Its count includes its share of the bonds, so a formally empty shell has one too.", "Energies are from the Fermi level, and states are counted down to −12 eV, or −17 for La 5d and Al 3p. A shell may have gaps between its marks, so its centre is a mean and needn't be a level. Weight in a distant band can pull a mark far out, and the centre too.", "Densities of states are of both spins, and are converged to about 5%, except beside narrow peaks and in dips. Those at the Fermi level are averaged over about 0.1 eV, so beside a steep edge they take in its tail.", "The rest of the states lies in shells that aren't named, such as most elements' outer s, or in no orbital, as between the atoms. Most metals' empty p shells aren't projected on, so their neighbours' counts and shares take in part of that weight.", "The d shell of La is wide enough to take in part of the neighbours' states, so its weight in the filled states and at the Fermi level can be too high.", "The f shell of La is empty in the free atom, so its count is mixed in from other states, and its weight in the filled states and at the Fermi level depends much on the projection."], "values": {"filled_shells": {"La 5d": {"electrons_per_atom": 2.9, "centre_eV": -2.65, "lower_mark_eV": -5.8, "upper_mark_eV": -0.7}, "La 4f": {"electrons_per_atom": 0.2, "centre_eV": -1.64, "lower_mark_eV": -4.2, "upper_mark_eV": -0.2}, "Ni 3d": {"electrons_per_atom": 8.9, "centre_eV": -2.53, "lower_mark_eV": -3.5, "upper_mark_eV": -1.6}, "Al 3p": {"electrons_per_atom": 2.0, "centre_eV": -3.28, "lower_mark_eV": -8.6, "upper_mark_eV": -0.9}}, "states_at_the_fermi_level_per_eV_per_atom": 0.26, "mean_states_per_eV_per_atom_in_ranges_from_the_fermi_level": {"−1.5 to 0 eV": 0.37, "−0.3 to 0 eV": 0.23, "0 to 0.3 eV": 0.34, "0 to 1.5 eV": 0.45}, "shares_at_the_fermi_level_percent": {"Al 3p": 42, "La 5d": 26, "Ni 3d": 14, "La 4f": 5, "the rest": 14}, "states_at_the_fermi_level_per_eV_per_atom_of_its_element": {"La 5d": 0.39, "La 4f": 0.082, "Ni 3d": 0.27, "Al 3p": 0.16}}, "structure": {"cell": {"a": 6.191, "c": 11.399}, "sites": [["La", "4i", 0, 0.5, 0.1933], ["Ni", "1a", 0, 0, 0], ["Ni", "2e", 0, 0.5, 0.5], ["Al", "2g", 0, 0, 0.2248], ["Al", "2h", 0.5, 0.5, 0.1992], ["Al", "4j", 0.2805, 0.2805, 0], ["Al", "8r", 0.2527, 0.2527, 0.3858]], "relaxed_in": "r²SCAN", "starting_structure": "a guess, made by putting other elements into a known structure and scaling its cell"}, "ground_state": {"method": "r²SCAN", "program": "our DFT code", "energy_above_hull_meV_per_atom": 114, "magnetic_order": "none"}, "notes_on_the_results": {"notes": ["Within 1.5 eV of the Fermi level the density of states, per eV and atom and averaged over about 0.1 eV, is highest (0.67) at the lower end of that range. Within 1.5 eV of the Fermi level it is lowest (0.22) at −0.15 eV."]}, "run_times": {"this_property": ["Our DFT code, r²SCAN single point with density of states (23 atoms, 108 k-points, 726-point k-mesh for the density of states): 31 s on 16 vCPUs (AMD EPYC)."]}}